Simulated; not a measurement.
{"material": "amorphous Si₅₇Ta₄₃ oxide", "family": "silicate, aluminate and oxynitride glasses", "design": {"Al": 0, "Mg": 0, "Sr": 0, "La": 0, "Y": 0, "Sc": 0, "Ta": 43, "Ti": 0, "nitrogen": 0}, "nominal_atomic_percent": {"Si": 17.73, "Ta": 13.38, "O": 68.9}, "method": "One small cell of this glass, which a learned potential quenched from the melt. r²SCAN in the DFT code relaxed the atoms without spin, in a cell whose volume the potential had set, and HSE06 was run on the result. A gap lies between a cell's highest filled and lowest empty levels at Γ, so tail and defect states count. The formation energy is from the elements' crystals and O₂ and N₂ molecules, with no correction. The quench is many orders of magnitude faster than any real melt's, and the glass has no hydrogen or pores, so a deposited film may be denser or lighter. This composition may crystallise or unmix when it is really melted.", "check_against_measurements": "None of these values has been checked against measurements.", "atoms_in_the_cell": {"O": 53, "Si": 14, "Ta": 10}, "shows_crystalline_order": false, "formation_energy_ev_per_atom": -2.923, "r2scan_gap_ev": 4.008, "hse06_gap_ev": 5.155, "relaxation": {"converged": true, "steps": 6, "energy_change_ev": -0.199, "largest_force_left_ev_per_angstrom": 0.052}, "structure_from_the_learned_potential": {"cubic_cell_side_angstrom": 10.713, "positions_angstrom": {"O": [[8.846, 1.344, 2.686], [10.364, 3.481, 6.742], [6.134, 2.242, 3.453], [3.84, 2.759, 4.778], [7.332, 7.909, 5.726], [7.858, 0.528, 7.187], [1.732, 9.547, 5.363], [8.918, 1.684, 5.252], [8.366, 7.31, 8.391], [4.572, 9.569, 5.075], [7.313, 4.544, 10.434], [8.679, 5.446, 5.23], [0.411, 0.954, 4.132], [2.048, 6.934, 10.701], [3.735, 4.721, 6.479], [6.213, 7.896, 2.807], [1.859, 4.131, 0.09], [5.003, 0.237, 2.025], [8.446, 4.922, 8.048], [3.003, 10.439, 10.296], [0.276, 9.223, 3.221], [5.598, 4.644, 4.649], [3.266, 2.651, 1.626], [9.785, 9.925, 5.57], [9.995, 6.968, 10.651], [10.02, 4.519, 10.141], [7.382, 7.067, 0.187], [2.072, 2.501, 6.67], [4.581, 4.084, 10.614], [5.746, 9.312, 9.874], [1.623, 4.501, 5.002], [1.292, 5.267, 8.484], [10.128, 3.473, 3.835], [4.546, 7.113, 5.326], [4.732, 1.426, 10.174], [3.581, 9.368, 7.738], [3.329, 5.46, 1.757], [10.554, 0.963, 7.268], [2.395, 7.98, 2.334], [5.304, 0.611, 7.627], [6.784, 2.502, 8.598], [6.214, 2.454, 6.038], [2.372, 7.091, 6.816], [2.175, 10.647, 2.078], [4.494, 7.661, 0.782], [6.979, 10.274, 4.025], [6.909, 2.025, 0.91], [6.109, 5.824, 6.952], [0.822, 2.708, 8.972], [0.706, 7.858, 8.691], [0.692, 9.056, 0.554], [7.279, 9.939, 1.323], [10.653, 6.333, 6.491]], "Si": [[3.101, 6.995, 1.233], [1.058, 6.644, 7.648], [3.259, 4.098, 0.853], [9.251, 0.552, 6.363], [2.806, 3.607, 5.707], [6.576, 1.545, 7.3], [0.656, 7.718, 10.327], [4.959, 5.591, 5.829], [0.635, 2.361, 7.425], [5.468, 2.994, 4.698], [0.382, 10.085, 4.591], [0.783, 4.203, 9.625], [9.781, 1.882, 3.89], [1.375, 9.23, 2.019]], "Ta": [[6.306, 8.35, 0.859], [8.624, 5.865, 9.78], [4.515, 10.423, 9.103], [10.421, 4.666, 5.346], [6.189, 3.071, 10.292], [3.554, 0.834, 1.112], [6.157, 8.67, 4.502], [7.939, 6.308, 6.836], [3.222, 8.622, 6.078], [7.005, 0.792, 2.472]]}}, "structure_relaxed_by_dft": {"cubic_cell_side_angstrom": 10.713, "positions_angstrom": {"O": [[8.851, 1.367, 2.671], [10.368, 3.506, 6.689], [6.116, 2.233, 3.446], [3.819, 2.816, 4.761], [7.363, 7.928, 5.736], [7.881, 0.55, 7.181], [1.759, 9.593, 5.376], [8.931, 1.702, 5.229], [8.371, 7.318, 8.448], [4.581, 9.56, 5.101], [7.266, 4.562, 10.442], [8.664, 5.397, 5.232], [0.409, 0.946, 4.114], [2.049, 6.946, 10.678], [3.802, 4.712, 6.537], [6.209, 7.943, 2.849], [1.835, 4.139, 0.055], [5.013, 0.189, 2.001], [8.441, 4.934, 8.069], [3.063, 10.319, 10.344], [0.283, 9.193, 3.248], [5.623, 4.644, 4.684], [3.28, 2.64, 1.573], [9.801, 9.939, 5.573], [10.008, 6.935, 10.632], [9.982, 4.501, 10.116], [7.386, 7.094, 0.242], [2.089, 2.543, 6.677], [4.542, 4.054, 10.541], [5.789, 9.319, 9.918], [1.642, 4.583, 5.08], [1.218, 5.298, 8.457], [10.183, 3.464, 3.824], [4.562, 7.107, 5.401], [4.724, 1.37, 10.176], [3.605, 9.271, 7.749], [3.314, 5.436, 1.724], [10.571, 0.998, 7.223], [2.375, 7.937, 2.33], [5.331, 0.552, 7.652], [6.737, 2.525, 8.565], [6.182, 2.416, 6.02], [2.242, 7.095, 6.712], [2.184, 10.601, 2.075], [4.505, 7.627, 0.807], [7.017, 10.318, 4.023], [6.876, 2.013, 0.873], [6.194, 5.828, 6.963], [0.802, 2.725, 8.943], [0.707, 7.896, 8.686], [0.656, 9.029, 0.58], [7.311, 9.925, 1.382], [10.481, 6.374, 6.562]], "Si": [[3.09, 6.976, 1.214], [0.976, 6.681, 7.629], [3.241, 4.088, 0.808], [9.258, 0.574, 6.339], [2.828, 3.664, 5.738], [6.562, 1.523, 7.293], [0.651, 7.723, 10.316], [5.015, 5.59, 5.879], [0.644, 2.389, 7.395], [5.454, 3.003, 4.688], [0.4, 10.085, 4.596], [0.751, 4.218, 9.597], [9.798, 1.89, 3.872], [1.364, 9.197, 2.028]], "Ta": [[6.295, 8.352, 0.909], [8.604, 5.859, 9.791], [4.527, 10.365, 9.131], [10.42, 4.682, 5.302], [6.165, 3.078, 10.263], [3.562, 0.805, 1.113], [6.202, 8.731, 4.531], [8.027, 6.336, 6.85], [3.23, 8.601, 6.079], [7.026, 0.816, 2.427]]}}, "run_times": ["a learned potential's quench at 7 K/ps in LAMMPS, 4 melts to a run, 4 runs (402 atoms): 2,607 to 3,327 s each on 4 vCPUs (AMD EPYC, Intel Xeon).", "a learned potential's quench of 6 small cells in LAMMPS (77 atoms): 157 s on 4 vCPUs (AMD EPYC).", "r²SCAN relaxation, 6 runs (77 to 84 atoms): 53 to 91 s each on 16 vCPUs (Intel Xeon).", "r²SCAN single point, 6 runs (77 to 84 atoms): 7 to 12 s each on 16 vCPUs (Intel Xeon).", "HSE06 single point, 6 runs (77 to 84 atoms): 22 to 38 s each on 16 vCPUs (Intel Xeon)."]}